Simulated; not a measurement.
{"series": "Adsorption of compounds of Zr on β-Si₃N₄(0001) with 6.0 NH₂ and 6.0 NH per nm²", "what_changes": "the ligands", "about": "These values are gathered from the members' own records, and the series may have further members that aren't given here. A pair of members is compared in the methods that have both. The methods disagree on it if two put it in opposite orders, each by more than any stated margin, and it's otherwise too close to tell if one is within that margin. Signs are counted likewise. A percentage is null where the mean size is within the margin. Agreement between methods doesn't show that they're right.", "quantities": [{"quantity": "adsorption energy, in eV", "methods_and_checks": ["Plane-wave PAW DFT, with one adsorbate in a periodic slab's cell. A learned potential proposed the poses, r²SCAN+rVV10 relaxed the best, and the other functionals took its lowest structure, which they relaxed again on metals and left as it was elsewhere, so another form may be lower in them. Each value is for the lowest structure found in which the adsorbate stays whole, counted from the clean slab and the free adsorbate, and is negative for binding. A member that reacted in every start, or in effect in its lowest structure, is missing. Reactions weren't searched for and no barrier was calculated, so a member with no remark on a lower product may be only metastable too. Members can also differ in their cell, as each one's coverage shows, and unlike surfaces in their slab's thickness and in how fully they're ended."], "members": [{"member": "ZrCl4", "note": "0.7 per nm²; Zr bonded to the surface's N at 2.00 Å, hydrogen-bonded, with 1 N–H bond of the slab opened; its class is unchecked against measurements", "r²SCAN+rVV10": -1.54, "rev-vdW-DF2": -1.35, "RPBE-D3": -1.41, "HSE06-D3": -1.81, "ωB97M-V": -1.58}, {"member": "Zr(NMe2)4", "note": "0.7 per nm²; hydrogen-bonded; its class is unchecked against measurements", "r²SCAN+rVV10": -0.94, "rev-vdW-DF2": -0.77, "RPBE-D3": -0.95, "HSE06-D3": -0.98, "ωB97M-V": -0.98}, {"member": "ZrCp(NMe2)3", "note": "0.7 per nm²; hydrogen-bonded; its class is unchecked against measurements", "r²SCAN+rVV10": -0.93, "rev-vdW-DF2": -0.79, "RPBE-D3": -0.98, "HSE06-D3": -0.97, "ωB97M-V": -0.96}, {"member": "Zr(NEtMe)4", "note": "0.7 per nm²; hydrogen-bonded; its class is unchecked against measurements. ", "r²SCAN+rVV10": -0.97, "rev-vdW-DF2": -0.8, "RPBE-D3": -1.0, "HSE06-D3": -1.02, "ωB97M-V": -1.04}], "agreement": {"margin": 0.05, "all methods": {"on_each_member's_sign": {"agree": 4, "disagree": 0}, "on_each_pair's_order": {"agree": 3, "disagree": 0, "too_close_to_tell": 3}}, "rev-vdW-DF2 against r²SCAN+rVV10": {"on_each_member's_sign": {"agree": 4, "disagree": 0}, "on_each_pair's_order": {"agree": 3, "disagree": 0, "too_close_to_tell": 3}, "mean_difference": 0.167, "mean_absolute_difference_as_percent_of_the_mean_size": 15.3, "mean_absolute_difference_in_changes_between_members_as_percent_of_their_mean_size": 8.1}, "RPBE-D3 against r²SCAN+rVV10": {"on_each_member's_sign": {"agree": 4, "disagree": 0}, "on_each_pair's_order": {"agree": 3, "disagree": 0, "too_close_to_tell": 3}, "mean_difference": 0.01, "mean_absolute_difference_as_percent_of_the_mean_size": 5.0, "mean_absolute_difference_in_changes_between_members_as_percent_of_their_mean_size": 30.1}, "HSE06-D3 against r²SCAN+rVV10": {"on_each_member's_sign": {"agree": 4, "disagree": 0}, "on_each_pair's_order": {"agree": 3, "disagree": 0, "too_close_to_tell": 3}, "mean_difference": -0.1, "mean_absolute_difference_as_percent_of_the_mean_size": 9.1, "mean_absolute_difference_in_changes_between_members_as_percent_of_their_mean_size": 37.6}, "ωB97M-V against r²SCAN+rVV10": {"on_each_member's_sign": {"agree": 4, "disagree": 0}, "on_each_pair's_order": {"agree": 3, "disagree": 0, "too_close_to_tell": 3}, "mean_difference": -0.045, "mean_absolute_difference_as_percent_of_the_mean_size": 4.1, "mean_absolute_difference_in_changes_between_members_as_percent_of_their_mean_size": 6.5}}}]}